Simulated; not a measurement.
{"property": "local vibrational modes of a defect", "host": "silicon", "formula": "Si", "defect": "S on a site of Si paired with an interstitial O", "symbol": "S_Si–O_i", "charge": "+2", "space_group_of_the_host": "Fd-3m", "series": ["Local modes of an interstitial O paired with another defect, in silicon", "Local modes of S_Si–O_i in silicon, by charge", "Local modes of S_Si–O_i(+2) across hosts"], "method": "Every value is calculated by DFT, and not measured, in the plane-wave PAW program VASP 6.6.1, and is in the meta-GGA r²SCAN unless it's under another method's name. The cell has 216 sites, on the lattice of r²SCAN in our DFT code, with one mean-value k-point, a cutoff of 500 eV and the PAW files O_GW_new, S_GW and Si. Its charge has a uniform background, and its forces no correction for that. Each run began with a rough one in PBEsol, from neutral atoms, whose mismatch in charge can set off a BRMIX warning there. The form and spin that it starts from were the lowest at this charge in HSE06, in a search of many sites, shapes and spins in our DFT code, on an earlier build, in which this charge is stable for some Fermi levels. That leaves out states whose carrier spreads into the host's bands. Such a search misses a lower form in about 4% of cases. r²SCAN relaxed that start, and moved the light atom (O#1) by ±0.02 Å along three axes. The other force constants began as the perfect supercell's in r²SCAN, with guessed springs for new bonds. Those that a local mode needs were then calculated, by further moves along it, until at least 95% of it lay along calculated moves. That analysis is by our own code. To compare methods, r²SCAN, the screened hybrid HSE06 and the GGAs PBEsol and RPBE were each set to relax the defect in a cell of 64 sites with one k-point, and to move it there along the highest of those modes, up to three (only the highest of a degenerate set), allowing for a small change in their shape. All keep that one lattice. Each method's own would change its values. There is no dispersion term, spin–orbit coupling, temperature or zero-point expansion of the lattice.", "lab_check": "For modes of heavier atoms, r²SCAN passed a check against 45 measured lines in semiconductors, with none in an oxide. It found no mode for one. Its harmonic values of the rest were 2.0% off on average and 9% at worst, and its changes between defects in one host were 8% off, with the right sign in 269 of the 270 that were over 3%. HSE06 was about 2% off, and PBEsol and RPBE 3 to 4% too low. Over both H and heavier atoms, 45 isotope shifts were 4.6% off. Most of the measured lines were read in abstracts, reviews and tables, and no mode in a gap of the host's bands was among them.", "known_error": "In four defects in silicon, a 2×2×2 k-mesh changed the local modes in this cell by at most 1.3%. But it changed the two of H beside Pt by 6% and 25%, and H beside Ag didn't converge on it, so a defect with a deep level and a soft bond can be much further off. Harder PAW files at 950 eV changed 115 defects' modes by 0.5% on average and 7% at most. Moving every atom changed three defects' by at most 0.2%. A mode near a band's edge can count as local in one cell and not in another, and one can be missed if it's weakly localised, above all in a gap, or if it lies mostly on a displaced neighbour. Under 1,000 cm⁻¹ HSE06's values, which come from its forces, are now and then rough. ", "definitions": "A local mode here lies outside the perfect crystal's phonon bands (over 1% above their top, or in a gap and 2.5% clear of them), and has at least 30% of its kinetic energy on the light atoms and their neighbours. The defect's other atoms may have modes of their own, which are given apart, and only where they were calculated and lie over 2% above the bands. The point group is that of the atoms within about 3 Å of the defect, to 0.05 Å. Modes that it makes degenerate are given as one, at their mean, since the cell's shape and its k-points can split them, and can lower the point group too. Wavenumbers are harmonic unless they're called anharmonic, and are for each element's commonest isotope. Whether a mode shows in infrared absorption or Raman scattering isn't calculated. A light atom's force constants and own wavenumbers are with every other atom held, along its three principal axes, and aren't lines of a spectrum. Its quartiles are those of the wavenumbers among which its kinetic energy along that axis is shared once all atoms move. Inside the host's bands these are rough, since they rest mostly on the perfect crystal's force constants, and are no sharp lines. A small v is a vacancy.", "structure_in_r²SCAN": {"shape": "One O lies between the sites, with 2 Si at 1.60 to 1.64 Å. One S lies on a 4-fold site of Si, with 4 Si at 2.33 to 2.48 Å and 1 O at 2.83 Å. Those two atoms are 2.83 Å apart. Of the host's other atoms, these have drawn apart: Si–Si from 2.36 to 3.14 Å.", "point_group": "Cs", "atoms_Å": {"O#1": "0.000 0.000 0.000", "Si#2": "-0.710 1.244 0.708", "Si#3": "1.072 -0.639 -1.072", "S#4": "-1.989 -0.296 1.986"}, "largest_force_left_eV/Å": 0.007}, "electrons_in_r²SCAN": {"net_spin_μB": 0, "least_gap_within_one_spin_at_the_k_point_eV": 0.73, "energies_of_other_net_spins_above_it_unrelaxed_with_64_sites_and_one_k_point_eV": {"2 μB": 0.96}}, "top_of_the_host's_phonon_bands_in_r²SCAN": "519 cm⁻¹, from the force constants of a perfect cell of 216 sites.", "local_modes": [{"r²SCAN_wavenumber_cm⁻¹": 1110, "degeneracy": 1, "lies": "114% above the host's phonon bands", "motion": "O#1 moves to and fro between Si#2 and Si#3, lengthening one distance as it shortens the other: an asymmetric stretch.", "shares_of_its_kinetic_energy": {"O#1": 0.79, "Si#2": 0.14, "Si#3": 0.07}, "moves_for_a_longest_of_1": {"O#1": "0.55 -0.63 -0.55", "Si#2": "-0.14 0.26 0.14", "Si#3": "-0.14 0.08 0.14"}, "changes_of_bonds_with_those_moves": {"O#1–Si#2": 1.3, "O#1–Si#3": -1.18}, "direction_of_O#1's_move": "4° from a ⟨111⟩ direction", "isotopes_in_r²SCAN": [{"change": "¹⁸O in place of ¹⁶O at O#1", "wavenumber_cm⁻¹": 1060, "shift_cm⁻¹": -49.8}, {"change": "³⁰Si in place of ²⁸Si at Si#2", "wavenumber_cm⁻¹": 1104, "shift_cm⁻¹": -5.3}], "by_method_with_64_sites_and_one_k_point_cm⁻¹": {"r²SCAN": 1124, "HSE06": 1143, "PBEsol": 1073, "RPBE": 1075}, "methods'_range_as_%_of_their_mean": 6.3}, {"r²SCAN_wavenumber_cm⁻¹": 640, "degeneracy": 1, "lies": "23% above the host's phonon bands", "motion": "It mainly stretches Si#3–O#1.", "shares_of_its_kinetic_energy": {"Si#3": 0.45, "Si#2": 0.42, "O#1": 0.11}, "moves_for_a_longest_of_1": {"O#1": "-0.37 -0.38 0.37", "Si#2": "-0.41 0.78 0.40", "Si#3": "0.65 -0.37 -0.66", "S#4": "0.03 -0.04 -0.03"}, "changes_of_bonds_with_those_moves": {"O#1–Si#2": 0.93, "O#1–Si#3": 1.33}, "isotopes_in_r²SCAN": [{"change": "¹⁸O in place of ¹⁶O at O#1", "wavenumber_cm⁻¹": 636, "shift_cm⁻¹": -3.8}], "by_method_with_64_sites_and_one_k_point_cm⁻¹": {"r²SCAN": 648, "HSE06": 650, "PBEsol": 625, "RPBE": 623}, "methods'_range_as_%_of_their_mean": 4.3}], "light_atoms_in_r²SCAN": [{"atom": "O#1", "neighbours_Å": {"Si#2": 1.598, "Si#3": 1.645}, "angle_between_them_°": 152, "principal_axes": [{"axis": "-0.56 0.62 0.56", "force_constant_eV/Å²": 58.0, "own_wavenumber_cm⁻¹": 993, "quartiles_cm⁻¹": [1110, 1110, 1110]}, {"axis": "-0.44 -0.79 0.44", "force_constant_eV/Å²": 4.58, "own_wavenumber_cm⁻¹": 279, "quartiles_cm⁻¹": [100, 190, 240]}, {"axis": "0.71 0.00 0.71", "force_constant_eV/Å²": 1.58, "own_wavenumber_cm⁻¹": 164, "quartiles_cm⁻¹": [70, 110, 220]}]}], "bonds_by_method_with_64_sites_and_one_k_point_Å": {"mean from O#1 to Si#2 and Si#3": {"r²SCAN": 1.617, "HSE06": 1.612, "PBEsol": 1.632, "RPBE": 1.634}}, "host_crystal": {"primitive_cell_Å": ["0.0000 2.7221 -2.7221", "-2.7221 -2.7221 0.0000", "0.0000 2.7221 2.7221"], "supercell_matrices": {"216 sites": [[-3, -6, -3], [-3, 0, 3], [-3, 0, -3]], "64 sites": [[-2, -4, -2], [-2, 0, 2], [-2, 0, -2]]}}, "run_times": ["r²SCAN relaxation, force constants and local modes, in VASP, in the main cell (217 atoms): 3,470 s on 32 vCPUs (AMD EPYC).", "r²SCAN relaxation and displacements, in VASP, in the small cell (65 atoms): 373 s on 16 vCPUs (AMD EPYC).", "HSE06 relaxation and displacements, in VASP, in the small cell (65 atoms): 962 s on 16 vCPUs (AMD EPYC).", "PBEsol relaxation and displacements, in VASP, in the small cell (65 atoms): 123 s on 16 vCPUs (AMD EPYC).", "RPBE relaxation and displacements, in VASP, in the small cell (65 atoms): 156 s on 16 vCPUs (AMD EPYC).", "r²SCAN single point at another spin, in VASP, in the small cell (65 atoms): 60 s on 16 vCPUs (Intel Xeon)."]}